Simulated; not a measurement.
{"series": "Wet etching by OH⁻, with 3 further water molecules: Si(OH)–CH₂SiH₃, with OH or CH₂SiH₃ on the centre", "what_changes": "the number of CH₂SiH₃ groups on the centre", "about": "These values are gathered from the members' own records, and the series may have further members that aren't given here. A pair of members is compared in the methods that have both. The methods disagree on it if two put it in opposite orders, each by more than any stated margin, and it's otherwise too close to tell if one is within that margin. Signs are counted likewise. A percentage is null where the mean size is within the margin. Agreement between methods doesn't show that they're right.", "quantities": [{"quantity": "the free-energy barrier at 25 °C, in kJ/mol, as the largest rise from the separate reactants, their complex or an intermediate", "methods_and_checks": ["Each cluster is a free molecule, whose name gives the bond that breaks after a dash, or as atoms 1 and 2 of its SMILES, and one step's rate isn't a film's etch rate. The functionals' values are def2-TZVPD single points by PySCF 2.15.1, in SMD water unless another continuum is named, on B3LYP-D4's structures, which a learned potential proposed, and with B3LYP-D4's vibrations. Any CCSD(T) is Psi4 1.11's DLPNO, with MP2's correction to the basis limit and ωB97M-V's solvation. The separate reactants are the cluster alone, and the etchant with its waters, each at 1 mol/L but for water, which is pure. Every method's barrier is along the path whose top is the lowest found by ωB97M-V, though it may start from a minimum beside that path, and every method's highest free energy is on that same path, which needn't be the lowest by the other methods. These calculations missed their check against measurements. ωB97M-V's barriers are 13 kJ/mol (17%) off on average for molecules in water, and order 49 of 53 clearly different pairs rightly, but its differences are about as far off as the measured ones are large. Against films' etch rates it's 27 kJ/mol (30%) off for Si, Ge and their compounds, and 44 (54%) too low for metals' oxides. It orders only 24 of 35 clear pairs of films rightly, and wrongly makes nitride faster than silica in dilute HF, and Ge slower than Si in H₂O₂.", "Water's own path also runs in such a bath, so a barrier above water's doesn't mean that this etchant slows the step."], "members": [{"member": "Si(OH)₃–CH₂SiH₃", "note": "Associative.", "ωB97M-V": 96.5, "PBE0-D3(BJ)": 103.2, "r²SCAN-D4": 100.1, "LC-ωPBE-D3(BJ)": 110.6, "CCSD(T)": 97.1, "ωB97M-V in C-PCM": 88.7}, {"member": "Si(CH₂SiH₃)(OH)₂–CH₂SiH₃", "note": "Associative.", "ωB97M-V": 110.8, "PBE0-D3(BJ)": 117.7, "r²SCAN-D4": 114.4, "LC-ωPBE-D3(BJ)": 127.3, "CCSD(T)": 113.2, "ωB97M-V in C-PCM": 99.3}, {"member": "Si(CH₂SiH₃)₂(OH)–CH₂SiH₃", "note": "Associative.", "ωB97M-V": 118.5, "PBE0-D3(BJ)": 125.9, "r²SCAN-D4": 124.5, "LC-ωPBE-D3(BJ)": 134.2, "ωB97M-V in C-PCM": 114.1}], "agreement": {"margin": 4.0, "all methods": {"on_each_member's_sign": {"agree": 3, "disagree": 0}, "on_each_pair's_order": {"agree": 3, "disagree": 0}}, "PBE0-D3(BJ) against ωB97M-V": {"on_each_member's_sign": {"agree": 3, "disagree": 0}, "on_each_pair's_order": {"agree": 3, "disagree": 0}, "mean_difference": 7.0, "mean_absolute_difference_as_percent_of_the_mean_size": 6.4, "mean_absolute_difference_in_changes_between_members_as_percent_of_their_mean_size": 3.2}, "r²SCAN-D4 against ωB97M-V": {"on_each_member's_sign": {"agree": 3, "disagree": 0}, "on_each_pair's_order": {"agree": 3, "disagree": 0}, "mean_difference": 4.4, "mean_absolute_difference_as_percent_of_the_mean_size": 4.1, "mean_absolute_difference_in_changes_between_members_as_percent_of_their_mean_size": 10.9}, "LC-ωPBE-D3(BJ) against ωB97M-V": {"on_each_member's_sign": {"agree": 3, "disagree": 0}, "on_each_pair's_order": {"agree": 3, "disagree": 0}, "mean_difference": 15.4, "mean_absolute_difference_as_percent_of_the_mean_size": 14.2, "mean_absolute_difference_in_changes_between_members_as_percent_of_their_mean_size": 10.9}, "ωB97M-V in C-PCM against ωB97M-V": {"on_each_member's_sign": {"agree": 3, "disagree": 0}, "on_each_pair's_order": {"agree": 3, "disagree": 0}, "mean_difference": -7.9, "mean_absolute_difference_as_percent_of_the_mean_size": 7.3, "mean_absolute_difference_in_changes_between_members_as_percent_of_their_mean_size": 32.3}, "CCSD(T) against ωB97M-V": {"on_each_member's_sign": {"agree": 2, "disagree": 0}, "on_each_pair's_order": {"agree": 1, "disagree": 0}, "mean_difference": 1.5, "mean_absolute_difference_as_percent_of_the_mean_size": 1.4, "mean_absolute_difference_in_changes_between_members_as_percent_of_their_mean_size": 12.6}}}, {"quantity": "the path's highest free energy above the separate reactants at 25 °C, in kJ/mol", "methods_and_checks": ["Each cluster is a free molecule, whose name gives the bond that breaks after a dash, or as atoms 1 and 2 of its SMILES, and one step's rate isn't a film's etch rate. The functionals' values are def2-TZVPD single points by PySCF 2.15.1, in SMD water unless another continuum is named, on B3LYP-D4's structures, which a learned potential proposed, and with B3LYP-D4's vibrations. Any CCSD(T) is Psi4 1.11's DLPNO, with MP2's correction to the basis limit and ωB97M-V's solvation. The separate reactants are the cluster alone, and the etchant with its waters, each at 1 mol/L but for water, which is pure. Every method's barrier is along the path whose top is the lowest found by ωB97M-V, though it may start from a minimum beside that path, and every method's highest free energy is on that same path, which needn't be the lowest by the other methods. These calculations missed their check against measurements. ωB97M-V's barriers are 13 kJ/mol (17%) off on average for molecules in water, and order 49 of 53 clearly different pairs rightly, but its differences are about as far off as the measured ones are large. Against films' etch rates it's 27 kJ/mol (30%) off for Si, Ge and their compounds, and 44 (54%) too low for metals' oxides. It orders only 24 of 35 clear pairs of films rightly, and wrongly makes nitride faster than silica in dilute HF, and Ge slower than Si in H₂O₂.", "Water's own path also runs in such a bath, so a barrier above water's doesn't mean that this etchant slows the step."], "members": [{"member": "Si(OH)₃–CH₂SiH₃", "ωB97M-V": 89.8, "PBE0-D3(BJ)": 93.4, "r²SCAN-D4": 86.8, "LC-ωPBE-D3(BJ)": 108.9, "CCSD(T)": 90.8, "ωB97M-V in C-PCM": 80.0}, {"member": "Si(CH₂SiH₃)(OH)₂–CH₂SiH₃", "ωB97M-V": 101.9, "PBE0-D3(BJ)": 106.6, "r²SCAN-D4": 101.0, "LC-ωPBE-D3(BJ)": 121.1, "CCSD(T)": 104.1, "ωB97M-V in C-PCM": 91.5}, {"member": "Si(CH₂SiH₃)₂(OH)–CH₂SiH₃", "ωB97M-V": 115.3, "PBE0-D3(BJ)": 122.9, "r²SCAN-D4": 116.6, "LC-ωPBE-D3(BJ)": 134.2, "ωB97M-V in C-PCM": 109.9}], "agreement": {"margin": 4.0, "all methods": {"on_each_member's_sign": {"agree": 3, "disagree": 0}, "on_each_pair's_order": {"agree": 3, "disagree": 0}}, "PBE0-D3(BJ) against ωB97M-V": {"on_each_member's_sign": {"agree": 3, "disagree": 0}, "on_each_pair's_order": {"agree": 3, "disagree": 0}, "mean_difference": 5.3, "mean_absolute_difference_as_percent_of_the_mean_size": 5.2, "mean_absolute_difference_in_changes_between_members_as_percent_of_their_mean_size": 15.7}, "r²SCAN-D4 against ωB97M-V": {"on_each_member's_sign": {"agree": 3, "disagree": 0}, "on_each_pair's_order": {"agree": 3, "disagree": 0}, "mean_difference": -0.867, "mean_absolute_difference_as_percent_of_the_mean_size": 1.7, "mean_absolute_difference_in_changes_between_members_as_percent_of_their_mean_size": 16.9}, "LC-ωPBE-D3(BJ) against ωB97M-V": {"on_each_member's_sign": {"agree": 3, "disagree": 0}, "on_each_pair's_order": {"agree": 3, "disagree": 0}, "mean_difference": 19.1, "mean_absolute_difference_as_percent_of_the_mean_size": 18.6, "mean_absolute_difference_in_changes_between_members_as_percent_of_their_mean_size": 1.2}, "ωB97M-V in C-PCM against ωB97M-V": {"on_each_member's_sign": {"agree": 3, "disagree": 0}, "on_each_pair's_order": {"agree": 3, "disagree": 0}, "mean_difference": -8.53, "mean_absolute_difference_as_percent_of_the_mean_size": 8.3, "mean_absolute_difference_in_changes_between_members_as_percent_of_their_mean_size": 19.6}, "CCSD(T) against ωB97M-V": {"on_each_member's_sign": {"agree": 2, "disagree": 0}, "on_each_pair's_order": {"agree": 1, "disagree": 0}, "mean_difference": 1.6, "mean_absolute_difference_as_percent_of_the_mean_size": 1.7, "mean_absolute_difference_in_changes_between_members_as_percent_of_their_mean_size": 9.9}}}]}